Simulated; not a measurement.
{"reaction": "SiCl(CH3)3 + SiHCl → CH3SiHClSiCl(CH3)CH3", "what": "Insertion in the gas: SiHCl inserts into the Si–CH3 bond.", "about": "One reaction of two uncharged molecules in the gas. The first is a precursor for atomic layer or chemical vapour deposition, a fragment of one or the product of its earlier exchanges, and the other a co-reactant, etchant, by-product or radical that it may meet. Such reactions run where doses overlap, and are only analogues of those on a surface. The reaction was listed by rule, so the same pair may react faster in another way, and its molecules may never have been made. Each is taken as a monomer, though some, such as BH3 and many of Al's, dimerise. Formulas show which atoms are joined, and no multiple bonds.", "method": {"program": "PySCF 2.15.1, in Gaussian basis sets with density fitting. Elements beyond Kr have scalar-relativistic core potentials, and lighter ones no relativity.", "search": "The learned potential OrbMol-v2 searched each molecule's shapes, conformers and spins. It sought the path from random guesses with the bonds half made, and by drawing the free molecules together, and followed each saddle down on both sides. Isomers of one complex are taken to interconvert freely.", "structures": "The lowest few forms of each molecule and the lowest path's saddles were relaxed in ωB97X-D3(BJ), in def2-TZVP with def2-SVP on C and H. So were that path's intermediates, and the reactants' complex and the deepest one where the potential binds them by over 34 kJ/mol, in one whole spin. That functional also gave the harmonic vibrations (by finite differences), the dipoles, the Mayer bond orders and the Hirshfeld charges, whose free atoms are spherical, spin-restricted Hartree–Fock ones.", "energies": "Single points on those structures in def2-TZVPD, with no counterpoise correction. ωB97M-V is the main method, and each molecule has the spin that is lowest in it. Open shells are unrestricted, and so is a singlet saddle, pair's complex or molecule with a partly filled d shell, where ωB97X-D3(BJ) finds that lower. Those states were tested for stability only in that functional, from which the others start. The d⁰ molecules of Cr, Ru and Os were tested too, unless a doubt says otherwise, but are taken as open shells only where all four functionals prefer that by 8 kJ/mol or more, since exact exchange favours it. Other singlet molecules are restricted and untested. r²SCAN has no exact exchange, and usually puts barriers too low. Spin–orbit coupling is left out, but for the levels of free O, OH and halogen atoms, which are from separate first-order PBE0 runs in our DFT code.", "CCSD(T)": "On restricted Hartree–Fock orbitals with a frozen core, in def2-TZVPP, plus MP2's change on going to def2-QZVPP. It isn't extrapolated to a complete basis. Transition metals' outer s and p shells, and the d shells of Ga to Br and In to I, are correlated in these valence bases with no counterpoise correction, which overbinds their saddles and complexes (by up to 26 kJ/mol, or 39%, in a few tests in MP2).", "thermal_terms": "Ideal gases at 1 bar, of rigid rotors with unscaled harmonic vibrations, each in one conformer. The entropy of modes under about 100 cm⁻¹ is damped by Grimme's formula. All the methods share these terms.", "rates": "Transition-state theory from the free reactants over each saddle, with Eckart's tunnelling. That is in series with their meeting, as hard spheres 5 Å across, and with the products' parting, by detailed balance with such a meeting (or for a single product, with its falling apart at kT/h). They're forward rates, in the limit of high pressure, with any complex in a steady state. An error of 10 kJ/mol changes one eightfold at 300 °C. The shared entropies' error can be tenfold too, and isn't in the spread."}, "known_errors": ["Against measurements on small molecules, ωB97M-V missed three of our five marks. Its reaction enthalpies are off by 7 kJ/mol on average (8%) in 27 cases with no transition metal, which passed, and by 20 (24%) in 14 with one, which missed. Its 16 rates of abstraction are off threefold on average, which passed. Its 12 other rates are off twentyfold, and their changes between like cases by 106%, which missed. The worst are its only two of transition metals: Ti(NMe2)4 with NH3 is ten million times too slow, for no known reason, and Fe(CO)4 with H2, which changes spin, 20,000 times too fast. Its 20 activation energies are off by 7 kJ/mol (42%), which missed. In that order CCSD(T), which lacks that Ti case, is off by 6%, 16%, elevenfold, eightfold and 21%. Four more cases have no calculated rate. Nearly all the rates are of silanes and germanes, and none is of Mo, W, Ru, Rh or Ir, nor of an exchange between centres, a silylation, an addition to an oxo or a transfer of O.", "In 47 random cases with a rate, most of them small, a separate search from other random starts gave one over ten times higher in 1 (2%), by 300,000 times, and over ten times lower in 2.", "DFT refines only the potential's lowest saddle for a stage, unless that fails. "], "molecules": {"SiCl(CH3)3": {"spin": "singlet", "reacting_bonds": ["Si–C 1.86 Å, order 1.15"], "charges_e": ["Si +0.39"], "dipole_D": 2.32, "symmetry_number": 3}, "SiHCl": {"spin": "singlet", "dipole_D": 1.05, "symmetry_number": 1}, "CH3SiHClSiCl(CH3)CH3": {"spin": "singlet", "reacting_bonds": ["Si–Si 2.32 Å, order 0.91", "Si–C 1.86 Å, order 1.14"], "charges_e": ["Si +0.28", "Si +0.25"], "dipole_D": 0.79, "symmetry_number": 1}}, "the_parted_bond_in_the_product": "Si–C 3.49 Å, order 0.00", "reaction_enthalpy_at_298_K_kJ_mol": {"ωB97M-V": -173.8, "PW6B95-D3(BJ)": -186.6, "PBE0-D3(BJ)": -203.3, "r²SCAN-D4": -202.7, "CCSD(T)": -181.7, "range": "29.5 kJ/mol, 16% of their mean size", "signs": "agree"}, "of_which_zero_point_kJ_mol": 10.1, "reaction_entropy_at_298_K_J_mol_K": -152.7, "ωB97M-V_reaction_free_energy_at_1_bar_kJ_mol": {"100 °C": -115.9, "200 °C": -99.5, "300 °C": -83.1, "400 °C": -66.7}, "paths": [{"whole_spin": "singlet", "tries": 128, "path": "The lowest found. A lower one may exist.", "stages": [{"saddle_between": "the reactants' complex and the product, by descents on the potential, whose saddle is like this one", "imaginary_mode_cm-1": "318i", "enthalpy_over_the_free_reactants_at_298_K_kJ_mol": {"ωB97M-V": 68.0, "PW6B95-D3(BJ)": 50.6, "PBE0-D3(BJ)": 39.0, "r²SCAN-D4": 37.7, "CCSD(T)": 69.8, "range": "32.1 kJ/mol, 61% of their mean size", "signs": "agree"}, "of_which_zero_point_kJ_mol": 8.1, "entropy_at_298_K_J_mol_K": -174.1, "parting": ["Si–C 2.18 Å, order 0.55"], "forming": ["Si–Si 2.33 Å, order 0.83", "Si–C 2.14 Å, order 0.64"], "charge_on_the_first_reactants_atoms_e": 0.04, "structure_Å": "C 0.00 0.00 0.00; H -0.83 -0.02 0.72; H 0.82 -0.57 0.45; H -0.26 -0.54 -0.92; Si -0.56 1.88 -0.95; C -1.08 3.29 0.17; H -0.40 4.14 0.05; H -1.03 2.97 1.22; H -2.12 3.59 -0.04; C 0.01 2.14 -2.70; H -0.85 2.27 -3.37; H 0.67 3.01 -2.76; H 0.58 1.26 -3.04; Cl -2.47 0.98 -1.29; Si 1.52 1.50 0.04; H 1.76 1.34 1.50; Cl 3.01 0.39 -0.90"}], "lowest_complexes_found": [{"what": "the reactants' complex", "enthalpy_over_the_free_reactants_at_298_K_kJ_mol": {"ωB97M-V": -34.4, "PW6B95-D3(BJ)": -39.1, "PBE0-D3(BJ)": -42.7, "r²SCAN-D4": -39.4, "range": "8.3 kJ/mol, 21% of their mean size", "signs": "agree"}, "entropy_at_298_K_J_mol_K": -149.6, "parting": ["Si–C 1.85 Å, order 1.18"], "forming": ["Si–Si 3.89 Å, order 0.00", "Si–C 3.91 Å, order 0.00"], "other_bonds_between_the_two": ["Cl–Si 2.55 Å, order 0.39"], "charge_on_the_first_reactants_atoms_e": 0.2}]}], "rates": {"°C": [100, 200, 300, 400], "log10_rate_constant_cm3_per_molecule_and_s": {"ωB97M-V": [-25.1, -22.9, -21.5, -20.5], "PW6B95-D3(BJ)": [-22.6, -21.0, -19.9, -19.2], "PBE0-D3(BJ)": [-21.0, -19.7, -18.9, -18.3], "r²SCAN-D4": [-20.8, -19.6, -18.8, -18.2], "CCSD(T)": [-25.3, -23.1, -21.7, -20.7], "range": [4.5, 3.5, 2.9, 2.5]}, "ωB97M-V_log10_chance_per_collision": [-15.6, -13.5, -12.2, -11.2], "ωB97M-V_limited_at_300_°C_by": "a saddle", "ωB97M-V_tunnelling_factor_at_the_highest_saddle": [1.1, 1.0, 1.0, 1.0]}, "doubts": ["A single product has to lose its energy in collisions, so at a reactor's low pressure the rate can be far lower, or the product may fall apart in another way."], "run_times": ["search over shapes, conformers and spins, with the learned potential OrbMol-v2, 3 runs (3 to 17 atoms): 14 to 37 s each on 4 vCPUs (AMD EPYC).", "ωB97X-D3(BJ) relaxations and vibrations, and single points in four functionals, in PySCF, 2 runs (14 to 17 atoms): 279 to 1,053 s each on 8 vCPUs (Intel Xeon).", "ωB97X-D3(BJ) relaxations and vibrations, and single points in four functionals, in PySCF (3 atoms): 33 s on 4 vCPUs (AMD EPYC).", "search for a reaction's path, with the learned potential OrbMol-v2, 2 runs (17 atoms): 572 to 576 s each on 16 vCPUs (AMD EPYC).", "ωB97X-D3(BJ) saddle search and vibrations, and single points in four functionals, in PySCF (17 atoms): 892 s on 8 vCPUs (AMD EPYC).", "ωB97X-D3(BJ) relaxation of a complex, its vibrations, and single points in four functionals, in PySCF (17 atoms): 867 s on 8 vCPUs (AMD EPYC).", "CCSD(T) in a triple-zeta basis, and MP2 in that and a quadruple-zeta one, in PySCF, 3 runs (14 to 17 atoms): 504 to 3,008 s each on 16 vCPUs (AMD EPYC).", "CCSD(T) in a triple-zeta basis, and MP2 in that and a quadruple-zeta one, in PySCF (3 atoms): 40 s on 4 vCPUs (AMD EPYC)."]}